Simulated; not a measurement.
{"material": "P-4m2 HgCdTe₂(001) [zincblende (100)] on Imm2 SrSi₆N₈(100)", "family": "junctions of semiconductors and insulators", "design": {"substrate": "SrSi6N8", "film": "HgCdTe2", "fit": 1}, "method": "One abrupt interface between two stoichiometric slabs in vacuum, at 0 K, with the film strained to the substrate. Indices are on the axes of each space group's standard setting. Each crystal was relaxed beforehand in r²SCAN+rVV10 in VASP. The learned potential PET-MAD ranked its faces and endings, and with D3 chose the arrangement, and but for magnetic metals and some other magnets set the film's thinning and inner displacements and each slab's far face, which DFT holds as they are. r²SCAN+rVV10 in our DFT code (PAW, 480 eV, dipole correction) relaxed up to 6 Å on each side of the interface, and the same atoms of each slab alone, for up to three pairs of endings. The values are those of the pair with the highest work of separation less the cost of its two cuts, which is the potential's less what the bare slabs gain in DFT. Band edges are those of the unstrained bulk crystals in HSE06, plus any spin–orbit shift from r²SCAN in VASP, lined up by the atoms' potentials in each slab's middle, and followed to the interface along any field there.", "check_against_measurements": {"summary": "The valence offsets were compared with published measurements on 103 pairs, whatever face was measured, and the conduction offsets on 40, many of them derived from measured gaps. They were 0.91 and 0.93 eV off (root mean square). Half of the valence offsets were within 0.38 eV, but 19 missed by over 1 eV, and the worst by 3.9 eV. Sorted afterwards, those with a face that is said to be made neutral by a partly filled plane, or with a warning of a field, did no better than predicting no change, and those with a gap of over 6 eV were about 1.2 eV off. The work and the dipole are unchecked. About a fifth of the library was added after this comparison: most of its magnets, ordered alloys and semimetals, every crystal of over 24 atoms, and those with Pr, Nd or a noble gas.", "properties": {"valence offset": {"bar": "missed, with a mean error in a change of 0.92 eV, against a bar of 0.35 and 1.76 for predicting no change", "least_change_taken_as_resolved": "0.95 eV"}, "conduction offset": {"bar": "missed, with a mean error in a change of 0.70 eV, against a bar of 0.35 and 1.42 for predicting no change", "least_change_taken_as_resolved": "0.95 eV"}}}, "warnings": ["Spin–orbit coupling may close or invert HgCdTe₂'s gap, which these edges don't allow for, so they may be out by a few tenths of an eV.", "Under this face, HgCdTe₂'s ordered cell has planes with unlike shares of Hg and Cd, where a random alloy's are alike. So its bare levels and the values belong to this ordering and ending, and needn't be the alloy's.", "HgCdTe₂ is a small ordered cell, which stands for a crystal whose mixed atoms are usually disordered. Its gap and band edges may differ from a random one's by a few tenths of an eV.", "Nothing tests how far the two crystals would react in time, or whether this interface could be grown. Other faces, endings or oxygen contents can give very different values."], "caution": "Some of these results are doubtful; see the notes after them.", "substrate": {"formula": "SrSi6N8", "space_group": "Imm2", "lattice_lengths_A": [7.863, 9.268, 4.807], "face": "(100)", "cells_in_the_ending": 1, "outer_planes_before_relaxing": "N, Si₂N₂ at 0.8 Å, SrSi₂N₂ at 2.3 Å (the cut goes through a plane of Si₂N₃, and leaves it partly filled, with N)", "on_the_relaxed_bare_face": "each element's outermost atom lies at a depth of 0.0 Å for N, 0.8 Å for Si and 2.4 Å for Sr", "hse06_gap_eV": 4.44, "r2scan_rvv10_gap_without_spin_orbit_coupling_eV": 3.67, "spin_orbit_coupling_included": true, "bare_ionisation_energy_eV": 7.42, "bare_electron_affinity_eV": 2.98}, "film": {"formula": "HgCdTe2", "space_group": "P-4m2", "lattice_lengths_A": [4.609, 4.609, 6.555], "face": "(001)", "cells_in_the_ending": 2, "outer_planes_before_relaxing": "Hg, Te₂ at 1.6 Å", "on_the_relaxed_bare_face": "each element's outermost atom lies at a depth of 0.0 Å for Hg, 0.1 Å for Te and 1.7 Å for Cd", "note": "The lattice lengths are the unstrained crystal's, and the bare levels the strained film's.", "hse06_gap_eV": 0.43, "r2scan_rvv10_gap_without_spin_orbit_coupling_eV": 0.29, "spin_orbit_coupling_included": true, "bare_ionisation_energy_eV": 5.13, "bare_electron_affinity_eV": 4.7}, "fit": "4 cells of HgCdTe₂(001) on 2 of SrSi₆N₈(100), with [010] along [010], in 89.1 Å² and 214 atoms; the film is strained by +4.3% and +0.5% in the plane and −3.6% along its normal", "values": {"valence_offset_eV": 1.3, "conduction_offset_eV": -2.7, "work_of_separation_J_per_m2": 0.64, "shortest_distance_across_A": 2.05, "interface_dipole_eV": -0.99, "alignment": "straddling (type I), with the lower conduction edge in HgCdTe₂ and the higher valence edge in HgCdTe₂"}, "standard_errors": {}, "definitions": {"valence_offset_eV": "The film's valence edge less the substrate's.", "conduction_offset_eV": "The film's conduction edge less the substrate's.", "work_of_separation_J_per_m2": "The energy to part the interface into two relaxed slabs, with the film still strained.", "shortest_distance_across_A": "The shortest distance between an atom of the substrate and one of the film.", "interface_dipole_eV": "How far joining raises the film's levels against the substrate's, from where a common vacuum level puts them."}, "search": ["the learned potential PET-MAD, with D3's dispersion, relaxed 32 placings, and has a work of separation of 0.61 J/m² for this one", "SrSi₆N₈ ends, before relaxing and in one cell of its face, in N, Si₂N₂ at 0.8 Å, SrSi₂N₂ at 2.3 Å (the cut goes through a plane of Si₂N₃, and leaves it partly filled, with N)", "HgCdTe₂(001) is made neutral by a partly filled outer plane, and ends, before relaxing and in 2 cells of its face, in Hg, Te₂ at 1.6 Å", "HgCdTe₂'s indices are on its ordered cell's axes, and its (001) is the (100) face of its parent zincblende"], "other_endings": [], "bonding": "shortest distance across 2.05 Å (Te–N, the film's atom first); contacts within 1.17 times their covalent radii and 0.7 Å of both atoms' shortest: Te–N 1.1 per nm² at 2.05 Å, Hg–N 2.2 per nm² at 2.30–2.32 Å, Hg–Si 1.1 per nm² at 2.43 Å, Te–Si 3.4 per nm² at 2.62–2.69 Å", "structure": {"cell_A": [[0.0, 9.268, 0.0], [-9.613, 0.0, 0.0], [0.0, 0.0, 57.6]], "symbols": "N Si Si N N Sr Si Si N N N N Si Si N N Si Si N N Sr Si Si N N N N Si Si N N Si Si N N Sr Si Si N N N N Si Si N N Si Si N N Sr Si Si N N N N Si Si N N Si Si N N Sr Si Si N N N N Si Si N N Si Si N N Sr Si Si N N N N Si Si N N Si Si N N Sr Si Si N N N N Si Si N N Si Si N N Sr Si Si N N N N Si Si N N Si Si N N Sr Si Si N N N N Si Si N N Si Si N N Sr Si Si N N N N Si Si N Hg Te Te Cd Cd Te Te Hg Hg Te Te Cd Cd Te Te Hg Hg Te Te Cd Cd Te Te Hg Hg Te Te Cd Cd Te Te Hg Hg Te Te Cd Cd Te Te Hg Hg Te Te Cd Cd Te Te Hg Hg Te Te Cd Cd Te Te Hg Hg Te Te Cd Cd Te Te Hg", "substrate_atoms": 150, "positions_from_the_learned_potential_A": [[-4.46, 4.64, 6.92], [-0.22, 3.32, 7.71], [-0.22, 5.95, 7.72], [-1.66, 2.55, 7.74], [-1.66, 6.73, 7.74], [-0.06, 9.26, 9.38], [-2.43, 5.91, 9.02], [-2.43, 3.36, 9.02], [-4.11, 6.42, 9.11], [-4.11, 2.85, 9.1], [-1.75, 6.45, 10.56], [-1.75, 2.81, 10.56], [-0.04, 6.13, 10.71], [-0.04, 3.14, 10.71], [-2.19, 9.27, 10.74], [-4.5, 4.63, 11.36], [-2.46, 7.76, 11.46], [-2.46, 1.51, 11.46], [-4.17, 7.45, 11.62], [-4.17, 1.81, 11.61], [-2.4, 4.63, 13.05], [-0.09, 1.18, 13.05], [-0.09, 8.09, 13.05], [-1.75, 1.7, 13.05], [-1.75, 7.57, 13.05], [-4.16, 1.83, 14.48], [-4.16, 7.44, 14.48], [-2.46, 1.49, 14.65], [-2.46, 7.78, 14.65], [-4.54, 4.63, 14.69], [-2.14, 0.0, 15.34], [-0.05, 3.15, 15.38], [-0.05, 6.12, 15.38], [-1.76, 2.81, 15.55], [-1.76, 6.46, 15.55], [-0.0, 0.0, 16.98], [-2.49, 5.81, 16.98], [-2.49, 3.46, 16.98], [-4.16, 6.34, 16.98], [-4.16, 2.93, 16.98], [-1.76, 6.46, 18.41], [-1.76, 2.81, 18.41], [-0.05, 6.12, 18.58], [-0.05, 3.15, 18.58], [-2.14, 0.0, 18.62], [-4.54, 4.63, 19.28], [-2.46, 7.78, 19.31], [-2.46, 1.49, 19.31], [-4.16, 7.44, 19.48], [-4.16, 1.83, 19.48], [-2.4, 4.63, 20.91], [-0.09, 1.18, 20.91], [-0.09, 8.09, 20.91], [-1.75, 1.7, 20.91], [-1.75, 7.57, 20.91], [-4.16, 1.83, 22.33], [-4.17, 7.46, 22.37], [-2.45, 1.52, 22.5], [-2.45, 7.76, 22.5], [-4.56, 4.66, 22.56], [-2.2, 0.01, 23.22], [-0.03, 3.15, 23.28], [-0.04, 6.15, 23.29], [-1.74, 2.85, 23.37], [-1.76, 6.43, 23.36], [-0.13, 0.06, 24.73], [-2.44, 5.9, 24.92], [-2.42, 3.4, 24.91], [-4.16, 6.36, 24.89], [-4.09, 2.88, 24.77], [-1.77, 6.84, 26.13], [-1.71, 2.52, 26.18], [-0.24, 6.27, 26.36], [-0.2, 3.2, 26.39], [-4.21, 4.51, 27.01], [-9.26, 4.64, 6.92], [-5.03, 3.32, 7.71], [-5.03, 5.95, 7.72], [-6.46, 2.55, 7.74], [-6.46, 6.73, 7.74], [-4.87, 9.26, 9.38], [-7.24, 5.91, 9.02], [-7.24, 3.36, 9.02], [-8.91, 6.42, 9.11], [-8.91, 2.85, 9.1], [-6.56, 6.45, 10.56], [-6.56, 2.81, 10.56], [-4.85, 6.13, 10.71], [-4.85, 3.14, 10.71], [-7.0, 9.27, 10.74], [-9.31, 4.63, 11.36], [-7.26, 7.76, 11.46], [-7.26, 1.51, 11.46], [-8.97, 7.45, 11.62], [-8.97, 1.81, 11.61], [-7.21, 4.63, 13.05], [-4.9, 1.18, 13.05], [-4.9, 8.09, 13.05], [-6.56, 1.7, 13.05], [-6.56, 7.57, 13.05], [-8.97, 1.83, 14.48], [-8.97, 7.44, 14.48], [-7.26, 1.49, 14.65], [-7.26, 7.78, 14.65], [-9.35, 4.63, 14.69], [-6.94, 0.0, 15.34], [-4.86, 3.15, 15.38], [-4.86, 6.12, 15.38], [-6.56, 2.81, 15.55], [-6.56, 6.46, 15.55], [-4.81, 0.0, 16.98], [-7.3, 5.81, 16.98], [-7.3, 3.46, 16.98], [-8.96, 6.34, 16.98], [-8.96, 2.93, 16.98], [-6.56, 6.46, 18.41], [-6.56, 2.81, 18.41], [-4.86, 6.12, 18.58], [-4.86, 3.15, 18.58], [-6.94, 0.0, 18.62], [-9.35, 4.63, 19.28], [-7.26, 7.78, 19.31], [-7.26, 1.49, 19.31], [-8.97, 7.44, 19.48], [-8.97, 1.83, 19.48], [-7.21, 4.63, 20.91], [-4.9, 1.18, 20.91], [-4.9, 8.09, 20.91], [-6.56, 1.7, 20.91], [-6.56, 7.57, 20.91], [-8.97, 1.82, 22.35], [-8.97, 7.46, 22.35], [-7.27, 1.51, 22.51], [-7.27, 7.79, 22.53], [-9.26, 4.65, 22.65], [-6.95, 0.02, 23.22], [-4.86, 3.17, 23.22], [-4.87, 6.13, 23.28], [-6.56, 2.82, 23.38], [-6.54, 6.53, 23.5], [-4.69, 9.26, 24.43], [-7.31, 5.82, 24.91], [-7.3, 3.43, 24.85], [-8.92, 6.5, 24.88], [-8.94, 2.84, 24.89], [-6.51, 6.17, 26.41], [-6.5, 2.88, 26.22], [-4.83, 6.03, 26.44], [-4.87, 3.09, 26.28], [-9.57, 4.75, 26.97], [-8.9, 0.87, 50.68], [-1.92, 0.88, 50.58], [-6.26, 0.87, 50.59], [-6.49, 7.83, 48.89], [-1.69, 7.83, 48.9], [-4.09, 7.82, 47.37], [-4.09, 3.2, 47.37], [-8.9, 0.88, 45.72], [-4.09, 0.88, 45.72], [-1.69, 0.87, 44.18], [-6.5, 0.87, 44.18], [-6.49, 7.82, 42.57], [-1.69, 7.82, 42.57], [-4.09, 7.83, 41.04], [-4.09, 3.19, 41.04], [-8.9, 0.88, 39.4], [-4.09, 0.88, 39.4], [-1.69, 0.87, 37.87], [-6.5, 0.87, 37.87], [-6.49, 7.82, 36.25], [-1.69, 7.82, 36.25], [-4.09, 7.83, 34.72], [-4.09, 3.19, 34.72], [-8.9, 0.88, 33.09], [-4.09, 0.88, 33.09], [-1.72, 0.79, 31.48], [-6.47, 0.8, 31.5], [-6.61, 7.82, 29.7], [-1.5, 7.7, 29.87], [-4.07, 7.7, 28.34], [-3.8, 4.26, 29.02], [-4.09, 1.14, 27.57], [-4.09, 5.5, 50.68], [-6.73, 5.51, 50.58], [-1.45, 5.51, 50.59], [-1.69, 3.19, 48.89], [-6.49, 3.19, 48.9], [-8.9, 3.18, 47.37], [-8.9, 7.84, 47.37], [-4.09, 5.51, 45.72], [-8.9, 5.51, 45.72], [-6.5, 5.51, 44.18], [-1.69, 5.51, 44.18], [-1.69, 3.19, 42.57], [-6.49, 3.19, 42.57], [-8.9, 3.19, 41.04], [-8.9, 7.83, 41.04], [-4.09, 5.51, 39.4], [-8.9, 5.51, 39.4], [-6.5, 5.51, 37.87], [-1.69, 5.51, 37.87], [-1.69, 3.19, 36.25], [-6.49, 3.19, 36.25], [-8.9, 3.19, 34.72], [-8.9, 7.83, 34.72], [-4.09, 5.51, 33.09], [-8.9, 5.51, 33.09], [-6.55, 5.64, 31.56], [-1.62, 5.43, 31.54], [-1.29, 3.11, 29.85], [-6.2, 3.22, 30.16], [-8.6, 2.19, 28.55], [-8.98, 8.03, 28.08], [-7.41, 4.65, 27.86]], "relaxed_positions_A": [[-4.46, 4.64, 6.92], [-0.22, 3.32, 7.71], [-0.22, 5.95, 7.72], [-1.66, 2.55, 7.74], [-1.66, 6.73, 7.74], [-0.06, 9.26, 9.38], [-2.43, 5.91, 9.02], [-2.43, 3.36, 9.02], [-4.11, 6.42, 9.11], [-4.11, 2.85, 9.1], [-1.75, 6.45, 10.56], [-1.75, 2.81, 10.56], [-0.04, 6.13, 10.71], [-0.04, 3.14, 10.71], [-2.19, 9.27, 10.74], [-4.5, 4.63, 11.36], [-2.46, 7.76, 11.46], [-2.46, 1.51, 11.46], [-4.17, 7.45, 11.62], [-4.17, 1.81, 11.61], [-2.4, 4.63, 13.05], [-0.09, 1.18, 13.05], [-0.09, 8.09, 13.05], [-1.75, 1.7, 13.05], [-1.75, 7.57, 13.05], [-4.16, 1.83, 14.48], [-4.16, 7.44, 14.48], [-2.46, 1.49, 14.65], [-2.46, 7.78, 14.65], [-4.54, 4.63, 14.69], [-2.14, 0.0, 15.34], [-0.05, 3.15, 15.38], [-0.05, 6.12, 15.38], [-1.76, 2.81, 15.55], [-1.76, 6.46, 15.55], [-0.0, 0.0, 16.98], [-2.49, 5.81, 16.98], [-2.49, 3.46, 16.98], [-4.16, 6.34, 16.98], [-4.16, 2.93, 16.98], [-1.76, 6.46, 18.41], [-1.76, 2.81, 18.41], [-0.05, 6.12, 18.58], [-0.05, 3.15, 18.58], [-2.14, 0.0, 18.62], [-4.54, 4.63, 19.28], [-2.46, 7.78, 19.31], [-2.46, 1.49, 19.31], [-4.16, 7.44, 19.48], [-4.16, 1.83, 19.48], [-2.4, 4.63, 20.91], [-0.09, 1.18, 20.91], [-0.09, 8.09, 20.91], [-1.75, 1.7, 20.91], [-1.75, 7.57, 20.91], [-4.16, 1.83, 22.33], [-4.17, 7.47, 22.37], [-2.45, 1.53, 22.51], [-2.45, 7.76, 22.51], [-4.56, 4.67, 22.52], [-2.2, 0.01, 23.23], [-0.04, 3.16, 23.28], [-0.04, 6.15, 23.29], [-1.75, 2.85, 23.37], [-1.76, 6.43, 23.37], [-0.13, 0.06, 24.74], [-2.44, 5.87, 24.92], [-2.43, 3.41, 24.91], [-4.15, 6.33, 24.88], [-4.1, 2.92, 24.77], [-1.77, 6.8, 26.14], [-1.71, 2.53, 26.18], [-0.24, 6.24, 26.37], [-0.2, 3.19, 26.39], [-4.24, 4.52, 27.05], [-9.26, 4.64, 6.92], [-5.03, 3.32, 7.71], [-5.03, 5.95, 7.72], [-6.46, 2.55, 7.74], [-6.46, 6.73, 7.74], [-4.87, 9.26, 9.38], [-7.24, 5.91, 9.02], [-7.24, 3.36, 9.02], [-8.91, 6.42, 9.11], [-8.91, 2.85, 9.1], [-6.56, 6.45, 10.56], [-6.56, 2.81, 10.56], [-4.85, 6.13, 10.71], [-4.85, 3.14, 10.71], [-7.0, 9.27, 10.74], [-9.31, 4.63, 11.36], [-7.26, 7.76, 11.46], [-7.26, 1.51, 11.46], [-8.97, 7.45, 11.62], [-8.97, 1.81, 11.61], [-7.21, 4.63, 13.05], [-4.9, 1.18, 13.05], [-4.9, 8.09, 13.05], [-6.56, 1.7, 13.05], [-6.56, 7.57, 13.05], [-8.97, 1.83, 14.48], [-8.97, 7.44, 14.48], [-7.26, 1.49, 14.65], [-7.26, 7.78, 14.65], [-9.35, 4.63, 14.69], [-6.94, 0.0, 15.34], [-4.86, 3.15, 15.38], [-4.86, 6.12, 15.38], [-6.56, 2.81, 15.55], [-6.56, 6.46, 15.55], [-4.81, 0.0, 16.98], [-7.3, 5.81, 16.98], [-7.3, 3.46, 16.98], [-8.96, 6.34, 16.98], [-8.96, 2.93, 16.98], [-6.56, 6.46, 18.41], [-6.56, 2.81, 18.41], [-4.86, 6.12, 18.58], [-4.86, 3.15, 18.58], [-6.94, 0.0, 18.62], [-9.35, 4.63, 19.28], [-7.26, 7.78, 19.31], [-7.26, 1.49, 19.31], [-8.97, 7.44, 19.48], [-8.97, 1.83, 19.48], [-7.21, 4.63, 20.91], [-4.9, 1.18, 20.91], [-4.9, 8.09, 20.91], [-6.56, 1.7, 20.91], [-6.56, 7.57, 20.91], [-8.97, 1.83, 22.34], [-8.97, 7.46, 22.35], [-7.27, 1.52, 22.51], [-7.27, 7.79, 22.53], [-9.27, 4.65, 22.63], [-6.95, 0.02, 23.23], [-4.86, 3.18, 23.22], [-4.87, 6.13, 23.28], [-6.56, 2.83, 23.38], [-6.54, 6.53, 23.5], [-4.71, 9.27, 24.45], [-7.31, 5.82, 24.92], [-7.3, 3.46, 24.85], [-8.93, 6.49, 24.88], [-8.94, 2.85, 24.87], [-6.5, 6.22, 26.4], [-6.5, 2.89, 26.22], [-4.84, 6.04, 26.45], [-4.87, 3.06, 26.31], [-9.53, 4.73, 27.01], [-8.86, 0.87, 50.65], [-1.88, 0.88, 50.56], [-6.22, 0.88, 50.56], [-6.45, 7.83, 48.87], [-1.65, 7.83, 48.87], [-4.05, 7.82, 47.34], [-4.05, 3.2, 47.34], [-8.86, 0.88, 45.7], [-4.05, 0.88, 45.7], [-1.65, 0.88, 44.16], [-6.46, 0.88, 44.16], [-6.45, 7.83, 42.54], [-1.65, 7.83, 42.54], [-4.05, 7.83, 41.01], [-4.05, 3.2, 41.01], [-8.86, 0.88, 39.38], [-4.05, 0.88, 39.38], [-1.65, 0.88, 37.84], [-6.46, 0.88, 37.84], [-6.45, 7.83, 36.22], [-1.65, 7.83, 36.22], [-4.05, 7.83, 34.69], [-4.05, 3.2, 34.69], [-8.86, 0.88, 33.06], [-4.05, 0.88, 33.06], [-1.68, 0.78, 31.5], [-6.43, 0.83, 31.49], [-6.59, 7.83, 29.66], [-1.52, 7.69, 29.87], [-4.05, 7.71, 28.34], [-3.74, 4.25, 29.03], [-4.1, 1.13, 27.57], [-4.05, 5.51, 50.65], [-6.69, 5.51, 50.56], [-1.41, 5.51, 50.56], [-1.65, 3.2, 48.87], [-6.45, 3.2, 48.87], [-8.86, 3.19, 47.34], [-8.86, 7.84, 47.34], [-4.05, 5.51, 45.7], [-8.86, 5.51, 45.7], [-6.46, 5.51, 44.16], [-1.65, 5.51, 44.16], [-1.65, 3.19, 42.54], [-6.45, 3.19, 42.54], [-8.86, 3.2, 41.01], [-8.86, 7.83, 41.01], [-4.05, 5.51, 39.38], [-8.86, 5.51, 39.38], [-6.46, 5.51, 37.84], [-1.65, 5.51, 37.84], [-1.65, 3.19, 36.22], [-6.45, 3.19, 36.22], [-8.86, 3.2, 34.69], [-8.86, 7.83, 34.69], [-4.05, 5.51, 33.06], [-8.86, 5.51, 33.06], [-6.5, 5.67, 31.56], [-1.58, 5.4, 31.53], [-1.25, 3.05, 29.78], [-6.21, 3.26, 30.09], [-8.57, 2.12, 28.52], [-8.98, 8.02, 28.09], [-7.4, 4.66, 27.86]], "largest_force_eV_per_A": 0.033}, "notes_on_the_results": {"known_limit": "Our DFT code often warns that a k-mesh, which is shifted off Γ, lacks the crystal's symmetry. For 107 bulk crystals with that warning, the HSE06 gaps were within 0.1 eV of VASP's. Its effect on the slabs is untested. ", "warnings": ["SrSi₆N₈'s bare levels, and so the dipole, are those of its partly filled plane, and may be far from a real surface's. So may the line-up, where the crystals hardly bond.", "HgCdTe₂'s bare levels, and so the dipole, are those of its partly filled plane, and may be far from a real surface's. So may the line-up, where the crystals hardly bond.", "The joined cell has rearranged, moving an atom of Hg in HgCdTe₂ by 2.0 Å, and another search could end elsewhere.", "The crystals have begun to react or mix, and the values include that. These atoms have lost at least half of their shortest bonds to their own crystal, and are bonded to the other: 1 Hg of HgCdTe₂ (from Te to N).", "Alone, the slab of HgCdTe₂ has rearranged, moving an atom of Hg by 1.4 Å. Its bare levels are that slab's, and the work is measured against it."]}, "run_times": ["structure search with the learned potential PET-MAD and D3 (214 atoms): 1,395 s on 16 vCPUs (Intel Xeon).", "r²SCAN+rVV10 potentials and edges of a bulk crystal in our DFT code, 2 runs (4 to 15 atoms): 4 to 15 s each on 16 vCPUs (AMD EPYC, Intel Xeon).", "HSE06 band edges of a bulk crystal in our DFT code, 2 runs (4 to 15 atoms): 8 to 12 s each on 16 vCPUs (AMD EPYC).", "r²SCAN+rVV10 relaxation of a slab in our DFT code, 3 runs (64 to 214 atoms): 95 to 1,206 s each on 16 vCPUs (AMD EPYC).", "r²SCAN+rVV10 single point of a slab in our DFT code, 3 runs (64 to 214 atoms): 36 to 251 s each on 16 vCPUs (AMD EPYC, Intel Xeon)."]}